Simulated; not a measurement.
{"formula": "AgS2O7", "space_group": "P-1", "property": "effective masses", "method": {"name": "r²SCAN without spin–orbit coupling or phonons, as the bare bands' conductivity masses, averaged over each edge's carriers at 300 K", "program": "The DFT code and BoltzTraP2 26.3.1", "known_error": "We have no test on magnets or on bands as narrow as its electrons', whose masses depend strongly on the functional, and whose real carriers often hop as small polarons."}, "notes": ["A carrier's mass is the harmonic mean over directions.", "The distance to the next band is the least at one k-point, among the states within 0.1 eV of the edge.", "A density-of-states mass is that of one band with both spins which would hold as many carriers.", "The moments are held in their order, which a real crystal may have lost at 300 K. Another order, even of nearly the same energy, can halve or double a heavy mass.", "Values are capped at 50 mₑ. A heavier mass is only rough, and the interpolation's noise can make it far too light.", "Coordinates of k are in the reciprocal axes of the conventional cell.", "The remaining notes are on the crystal's structure and ground state.", "r²SCAN can choose the wrong magnetic order, or give one to a crystal that really has none."], "caution": "Some of these results are doubtful; see the notes after them.", "values": {"electron_mass_mₑ": 3.0, "electron_masses_by_direction_mₑ": {"at 13° from [1−1−1]": 1.4, "at 18° from [1−11]": 3.7, "at 14° from [110]": 30}, "electron_density_of_states_mass_mₑ": 6.0, "effective_density_of_conduction_states_at_300_K_per_cm3": 3.7e+20, "conduction_bottom_at": "near k = (−0.13, 0.24, 0.39)", "distance_to_the_next_conduction_band_of_its_spin_eV": 4.72, "distance_to_the_conduction_bottom_of_the_other_spin_eV": 0.14, "hole_mass_mₑ": 2.4, "hole_masses_by_direction_mₑ": {"at 20° from [10−1]": 1.2, "at 15° from [1−11]": 2.4, "at 17° from [110]": "over 50"}, "hole_density_of_states_mass_mₑ": 4.8, "effective_density_of_valence_states_at_300_K_per_cm3": 2.6e+20, "valence_top_at": "near k = (−0.02, 0.34, 0.39)", "distance_to_the_next_valence_band_of_its_spin_eV": 0.41, "distance_to_the_valence_top_of_the_other_spin_eV": 0.13}, "structure": {"cell": {"a": 5.218, "b": 6.884, "c": 8.715, "alpha": 90.74, "beta": 94.06, "gamma": 102.46}, "sites": [["Ag", "1a", 0, 0, 0], ["Ag", "1h", 0.5, 0.5, 0.5], ["S", "2i", 0.0433, 0.6344, 0.2548], ["S", "2i", 0.3224, 0.7462, 0.7933], ["O", "2i", 0.086, 0.2981, 0.6223], ["O", "2i", 0.1303, 0.8726, 0.8017], ["O", "2i", 0.1375, 0.779, 0.1398], ["O", "2i", 0.1796, 0.5267, 0.8507], ["O", "2i", 0.2483, 0.5256, 0.2978], ["O", "2i", 0.3626, 0.7233, 0.6301], ["O", "2i", 0.451, 0.2048, 0.1009]], "relaxed_in": "r²SCAN", "starting_structure": "a guess, made by putting other elements into another crystal's structure, and relaxing or resizing it with learned potentials"}, "ground_state": {"method": "r²SCAN", "program": "dft", "energy_above_hull_meV_per_atom": 0, "magnetic_order": "ferrimagnetic"}, "notes_on_the_results": {"notes": ["The valence band comes within 0.02 eV of its top at a point near k = (−0.13, 0.24, 0.39) too.", "Holes, whose edge lies at a point near k = (−0.02, 0.34, 0.39): 1.20 mₑ at 20° from [10−1], 2.37 at 15° from [1−11] and 72 at 17° from [110], with a harmonic mean of 2.37. Their band comes within 0.02 eV of that edge at a point near k = (−0.13, 0.24, 0.39), where the gap counts as direct. Their density-of-states mass, that of one band with both spins which would hold as many carriers as all their valleys do, is 4.79 mₑ. At the edge's own wavevector, the next band of its spin lies 0.70 eV lower. Among the states within 0.1 eV of the edge, that vertical distance falls to about 0.41 eV. The other spin's edge lies about 0.13 eV lower.", "The gap of these bands, 0.61 eV, is well under HSE06's, 1.98, so their edges may be other states than the real ones, or have other shapes.", "The remaining notes are on the crystal's structure and ground state.", "Its opposed Ag moments are equal, as in an antiferromagnet, and it counts as ferrimagnetic only because no symmetry relates their sites.", "Without a U, the gap in r²SCAN of a compound with moments on an open d shell can be several times too narrow."]}, "run_times": {"this_property": ["r²SCAN single point with band energies, 6 runs (20 atoms, 140 k-points, spin-polarised): from 25 s (bands at 2 k-points) to 62 s (bands at 320 k-points) on 16 vCPUs (AMD EPYC), summing to 4.3 min.", "BoltzTraP2, band interpolation and Boltzmann transport (20 atoms, 5 bands, 613 irreducible k-points): 12 s on 4 vCPUs (AMD EPYC).", "Together these used 70 vCPU-minutes."]}}